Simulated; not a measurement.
{"material": "a (001) superlattice of perovskite SrTiO₃ and SrZrO₃, with 1 and 3 planes of cations in turn, stress-free", "wanted": "its energy against competing phases", "series": ["a (001) superlattice of perovskite SrTiO₃ and another oxide, with 1 and 3 planes of cations in turn, stress-free: that oxide changes", "a (001) superlattice of perovskite SrTiO₃ and SrZrO₃, stress-free: the number of planes of each changes", "a (hkl) superlattice of perovskite SrTiO₃ and SrZrO₃, with 1 and 3 planes of cations in turn, stress-free: the layers' plane changes"], "method": "Plane-wave PAW DFT in VASP 6.6.1 (a patched build, r10), at 0 K and without spin, in a neutral periodic cell, Sr₁₆Ti₄Zr₁₂O₄₈. It has a cutoff of 600 eV, mostly the GW potentials, a correction for Pulay stress, and 4 k-points, moved a quarter of a step off Γ. The learned potential PET-MAD searched for distortions from 34 shaken starts, and PBEsol relaxed its lowest 3 minima and went on from the lowest. Each functional relaxed the atoms and the lattice itself, and went on downhill wherever a vibration at Γ was unstable, alone or with a strain, whose stiffness was taken from the learned potential. So only distortions with this cell's period were tried. Each other phase has its own search and relaxations, in a cell and on a k-mesh of its own. HSE06's energies are for the r²SCAN+rVV10 structures, as PBEsol's on a fine k-mesh plus the hybrid's change from it on a coarse one.", "definitions": "A formula unit is that of the undoped host, SrTiO₃, with its share of any added or missing atoms. Energies have no zero-point or thermal part, and no surfaces. A cell's framework is the bonds of the cations on Ti's sites, up to 1.3 times each one's mean length. The cell counts as its phase while it keeps most of the ideal framework's bonds, gains few others, and keeps roughly its shape, so it may be tilted, distorted, or rebuilt around a dopant. Coordinations are Hoppe's effective ones. Other compounds of these elements, which weren't tried, may lie lower.", "known_errors": ["These energies have no check against measurements for such oxides.", "No superlattice has a check against measurements.", "In four cases, finer k-meshes moved these energies by up to 1.5 meV per formula unit (6% of that difference), and HSE06's by up to 4 meV (1% of that one).", "The learned potential slightly favours polar forms. Of the first 135 cells that were searched again from another seed, two ended lower, by 1 and 4 meV per formula unit. "], "a_formula_unit_could_split_into": {"perovskite SrTiO₃": 0.25, "perovskite SrZrO₃": 0.75}, "its energy over the compounds into which it could split, in meV per formula unit": {"r²SCAN+rVV10": 51.5, "PBEsol": 46.8, "LDA": 59.0, "HSE06": 46.3, "methods_agree_on_the_sign": "yes"}, "each_phase_in_r²SCAN+rVV10": {"perovskite": {"space_group": "Pc", "a_b_c_A": [4.067, 4.067, 4.044], "volume_per_formula_unit_A3": 66.89, "mean_bond_A_and_coordination": {"Sr": [2.694, 8.5], "Ti": [1.918, 4.8], "Zr": [2.088, 6.0]}, "framework's_bonds": {"ideal": 96, "lost": 0, "new": 0}, "largest_shift_from_an_ideal_site_A": 0.54, "HSE06_gap_eV": 4.54}, "perovskite SrTiO₃": {"space_group": "Cc", "a_b_c_A": [3.899, 3.899, 3.894], "volume_per_formula_unit_A3": 59.2, "mean_bond_A_and_coordination": {"Sr": [2.743, 11.7], "Ti": [1.949, 5.9]}, "framework's_bonds": {"ideal": 24, "lost": 0, "new": 0}, "largest_shift_from_an_ideal_site_A": 0.13, "HSE06_gap_eV": 3.49}, "perovskite SrZrO₃": {"space_group": "Pnma", "a_b_c_A": [4.103, 4.103, 4.095], "volume_per_formula_unit_A3": 68.93, "mean_bond_A_and_coordination": {"Sr": [2.671, 7.8], "Zr": [2.097, 6.0]}, "framework's_bonds": {"ideal": 24, "lost": 0, "new": 0}, "largest_shift_from_an_ideal_site_A": 0.45, "HSE06_gap_eV": 5.35}}, "run_times": ["a search with the learned potential PET-MAD, 4 runs (20 to 80 atoms): 70 to 1,353 s each on 16 vCPUs (AMD EPYC, Intel Xeon).", "PBEsol relaxation in VASP, 10 runs (80 atoms): 1,129 to 2,074 s each on 32 vCPUs (AMD EPYC, Intel Xeon).", "PBEsol forces on displaced atoms in VASP, 16 runs (80 atoms): 2,539 to 7,387 s each on 32 vCPUs (AMD EPYC, Intel Xeon).", "r²SCAN+rVV10 relaxation in VASP, 2 runs (80 atoms): 2,712 to 3,116 s each on 32 vCPUs (AMD EPYC).", "PBEsol permittivity and Born charges by perturbation theory in VASP, 2 runs (80 atoms): 7,930 to 11,172 s each on 32 vCPUs (AMD EPYC).", "r²SCAN+rVV10 forces on displaced atoms in VASP, 17 runs (80 atoms): 1,318 to 1,910 s each on 32 vCPUs (AMD EPYC, Intel Xeon).", "r²SCAN+rVV10 relaxation under constant forces in VASP, 2 runs (80 atoms): 3,054 to 3,924 s each on 32 vCPUs (AMD EPYC).", "r²SCAN+rVV10 levels on a fine mesh in VASP (80 atoms): 3,923 s on 32 vCPUs (Intel Xeon).", "PBEsol relaxation under constant forces in VASP, 2 runs (80 atoms): 1,216 to 1,365 s each on 32 vCPUs (AMD EPYC).", "PBEsol levels on a fine mesh in VASP, 2 runs (80 atoms): 1,870 to 2,433 s each on 32 vCPUs (AMD EPYC, Intel Xeon).", "LDA relaxation in VASP, 2 runs (80 atoms): 897 to 1,488 s each on 32 vCPUs (AMD EPYC, Intel Xeon).", "LDA forces on displaced atoms in VASP, 6 runs (80 atoms): 918 to 3,345 s each on 32 vCPUs (AMD EPYC, Intel Xeon).", "LDA permittivity and Born charges by perturbation theory in VASP (80 atoms): 9,223 s on 32 vCPUs (Intel Xeon).", "LDA relaxation under constant forces in VASP, 2 runs (80 atoms): 1,225 to 1,511 s each on 32 vCPUs (AMD EPYC, Intel Xeon).", "LDA levels on a fine mesh in VASP (80 atoms): 2,605 s on 32 vCPUs (AMD EPYC).", "HSE06 single point in VASP, 3 runs (20 to 80 atoms): 371 to 4,475 s each on 32 vCPUs (AMD EPYC, Intel Xeon).", "dielectric-dependent hybrid single point in VASP (80 atoms): 6,283 s on 32 vCPUs (AMD EPYC).", "PBEsol relaxation in VASP, 4 runs (20 atoms): 110 to 316 s each on 16 vCPUs (AMD EPYC).", "PBEsol forces on displaced atoms in VASP, 4 runs (20 atoms): 511 to 1,289 s each on 16 vCPUs (AMD EPYC, Intel Xeon).", "r²SCAN+rVV10 relaxation in VASP, 3 runs (20 atoms): 293 to 1,237 s each on 16 vCPUs (AMD EPYC).", "PBEsol permittivity and Born charges by perturbation theory in VASP, 2 runs (20 atoms): 721 to 1,308 s each on 16 vCPUs (AMD EPYC).", "r²SCAN+rVV10 forces on displaced atoms in VASP, 5 runs (20 atoms): 593 to 840 s each on 16 vCPUs (AMD EPYC, Intel Xeon).", "LDA relaxation in VASP, 2 runs (20 atoms): 265 to 856 s each on 16 vCPUs (AMD EPYC).", "LDA forces on displaced atoms in VASP, 4 runs (20 atoms): 135 to 689 s each on 16 vCPUs (AMD EPYC).", "PBEsol levels on a fine mesh in VASP, 2 runs (20 atoms): 176 to 223 s each on 16 vCPUs (AMD EPYC)."]}